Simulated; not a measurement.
{"formula": "K4AtO6", "space_group": "R-3c", "property": "plasma frequency and Fermi velocity", "method": {"name": "r²SCAN", "program": "The DFT code and BoltzTraP2 26.3.1", "known_error": "In our tests on 28 metals, its plasma frequencies missed the measured ones by 13% in the median and were mostly too high, most of all in the magnets Fe and FeSn, at 1.7 and 2.6 times the measured."}, "notes": ["BoltzTraP2 interpolated the bands from 462 irreducible k-points. The sums over the Fermi surface are at 300 K, without spin–orbit coupling. The plasma frequency is Drude's, unscreened. All electrons are taken to have one mean free path λ, which isn't calculated. Correlations that make electrons heavier are left out.", "These are the figures of the magnetic order that is given, and can change much with that order.", "The remaining notes are on the crystal's structure and ground state.", "Nearly all the compounds of At from which the hull is built are copies of like elements' compounds, so a missing competing phase is likelier than usual.", "Spin–orbit coupling, left out unless a result names it, is strong in At. In our r²SCAN tests it raised four astatides' formation energies by 0.2 eV per At atom, lowered KAtF₄'s by as much, and narrowed the astatides' gaps by up to 0.9 eV.", "Without a U, r²SCAN can turn an insulating oxide or halide with moments into a metal.", "r²SCAN can give a metal moments that are too large, or that the real one lacks, and can choose the wrong order."], "caution": "The crystal's structure or ground state is in some doubt; see the notes after the results.", "structure": {"cell": {"a": 10.367, "c": 13.146}, "sites": [["K", "6a", 0, 0, 0.25], ["K", "18e", 0.3468, 0, 0.25], ["At", "6b", 0, 0, 0], ["O", "36f", 0.0196, 0.1664, 0.4124]], "relaxed_in": "r²SCAN", "starting_structure": "a guess, made by putting other elements into another crystal's structure, with its cell estimated from like compounds, by learned potentials and a fit to DFT's volumes"}, "values": {"plasma_frequency_eV": 0.34, "rms_fermi_velocity_1e5_m_per_s": 0.43, "resistivity_times_mean_free_path_1e-16_ohm_m2": 209, "lowest_plasma_frequency_eV": 0.3, "highest_plasma_frequency_eV": 0.37, "resistivity_times_mean_free_path_along_best_axis_1e-16_ohm_m2": 199, "resistivity_times_mean_free_path_along_worst_axis_1e-16_ohm_m2": 232, "spin_polarisation_of_current_percent": -100}, "ground_state": {"method": "r²SCAN", "program": "dft", "energy_above_hull_meV_per_atom": 85, "magnetic_order": "ferromagnetic", "kind_of_order_is_decided_in_this_method": false}, "notes_on_the_results": {"notes": ["The plasma frequency is 0.37 eV in the ab plane and 0.30 along c, with a root mean square of 0.34.", "The resistivity times λ is 199 × 10⁻¹⁶ Ω m² in the ab plane and 232 along c, with a harmonic mean of 209.", "The mean plasma frequency is 0.00 eV for the majority spin and 0.34 eV for the minority spin, which add in squares. In these sums the two spins have 0.00 and 0.45 states per eV and atom. With one relaxation time, the current's spin polarisation is 100%, in favour of the minority spin.", "The remaining notes are on the crystal's structure and ground state.", "The magnetic order is undecided, since the lowest states are too close to rank with confidence.", "The ground state's Fermi level lies about 0.2 eV below a gap of about 1.5 eV, with 2 holes between them for every 22 atoms."]}, "run_times": {"this_property": ["r²SCAN single point with band energies, 7 runs (22 atoms, 256 k-points, spin-polarised): from 30 s (bands at 28 k-points) to 6.3 min (bands at 462 k-points) on 16 vCPUs, summing to 22 min.", "BoltzTraP2, band interpolation and Boltzmann transport, 4 runs (22 atoms, 11 bands): from 2 s (28 irreducible k-points) to 3 s (462 irreducible k-points) on 4 vCPUs (AMD EPYC), summing to 9 s.", "Together these used 5.9 vCPU-hours."]}}